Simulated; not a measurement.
{"reaction": "MoH2Cp2 + Si(NH2)(OSiH3)3 → MoH2(NH2)Cp + Si(OSiH3)3(cyclo[CHCHCHCHCH])", "site": "Si(NH2)(OSiH3)3 stands for an amino group on oxide. The surface is silicon oxynitride.", "what": "Exchange. It breaks Mo–C and Si–N, and makes Mo–N and Si–C.", "abbreviations": {"Cp": "cyclopentadienyl, C5H5"}, "about": "In area-selective deposition, unwanted growth often starts at a few sites or flaws of the surface that should stay bare. This is one first reaction at such a site, of a precursor, a fragment of one, an inhibitor, a co-reactant or a by-product. The second reactant is a small molecule that stands for one site of a surface, and its other groups only cap the bonds that would go on into the solid. It's free in the gas, so it lacks the solid's stiffness, crowding and neighbouring sites, and a cap that bends round and binds can set a value or a trend. Each molecule is taken as a monomer, though some dimerise, as many of Al's do. The entropies and rates are those of two free molecules, so they don't give a chance of sticking to a surface. The reaction was listed by rule, so the same pair may react faster in another way, and its molecules may never have been made. A complex may be held by a cap, and needn't be the lowest. Formulas show which atoms were joined at the start, and no multiple bonds.", "method": {"program": "PySCF 2.15.1, in Gaussian basis sets with density fitting. Elements beyond Kr have scalar-relativistic core potentials, and lighter ones no relativity.", "search": "The learned potential OrbMol-v2 searched each molecule's shapes, conformers and spins. It sought the path from random guesses with the bonds half made, and by drawing the free molecules together, and followed each saddle down on both sides. Isomers of one complex are taken to interconvert freely.", "structures": "The lowest few forms of each molecule and the lowest path's saddles were relaxed in ωB97X-D3(BJ), in def2-TZVP with def2-SVP on C and H. So were that path's intermediates, and the reactants' complex and the deepest one where the potential binds them by over 34 kJ/mol, in one whole spin. That functional also gave the harmonic vibrations (by finite differences), the dipoles, the Mayer bond orders and the Hirshfeld charges, whose free atoms are spherical, spin-restricted Hartree–Fock ones.", "energies": "Single points on those structures in def2-TZVPD, with no counterpoise correction. ωB97M-V is the main method, and each molecule has the spin that is lowest in it. Open shells are unrestricted, and so is a singlet saddle, pair's complex or molecule with a partly filled d shell, where ωB97X-D3(BJ) finds that lower. Those states were tested for stability only in that functional, from which the others start. The d⁰ molecules of Cr, Ru and Os were tested too, unless a doubt says otherwise, but are taken as open shells only where all four functionals prefer that by 8 kJ/mol or more, since exact exchange favours it. Other singlet molecules are restricted and untested. r²SCAN has no exact exchange, and usually puts barriers too low. Spin–orbit coupling is left out, but for the levels of free O, OH and halogen atoms, which are from separate first-order PBE0 runs in our DFT code.", "thermal_terms": "Ideal gases at 1 bar, of rigid rotors with unscaled harmonic vibrations, each in one conformer. The entropy of modes under about 100 cm⁻¹ is damped by Grimme's formula. All the methods share these terms.", "rates": "Transition-state theory from the free reactants over each saddle, with Eckart's tunnelling. That is in series with their meeting, as hard spheres 5 Å across, and with the products' parting, by detailed balance with such a meeting (or for a single product, with its falling apart at kT/h). They're forward rates, in the limit of high pressure, with any complex in a steady state. An error of 10 kJ/mol changes one eightfold at 300 °C. The shared entropies' error can be tenfold too, and isn't in the spread."}, "known_errors": ["Against measurements on small molecules, ωB97M-V missed three of our five marks. Its reaction enthalpies are off by 7 kJ/mol on average (8%) in 27 cases with no transition metal, which passed, and by 20 (24%) in 14 with one, which missed. Its 16 rates of abstraction are off threefold on average, which passed. Its 12 other rates are off twentyfold, and their changes between like cases by 106%, which missed. The worst are its only two of transition metals: Ti(NMe2)4 with NH3 is ten million times too slow, for no known reason, and Fe(CO)4 with H2, which changes spin, 20,000 times too fast. Its 20 activation energies are off by 7 kJ/mol (42%), which missed. In that order CCSD(T), which lacks that Ti case, is off by 6%, 16%, elevenfold, eightfold and 21%. Four more cases have no calculated rate. Nearly all the rates are of silanes and germanes, and none is of Mo, W, Ru, Rh or Ir, nor of an exchange between centres, a silylation, an addition to an oxo or a transfer of O.", "In 47 random cases with a rate, most of them small, a separate search from other random starts gave one over ten times higher in 1 (2%), by 300,000 times, and over ten times lower in 2.", "DFT refines only the potential's lowest saddle for a stage, unless that fails. ", "No site's model was checked against a measurement on a surface. So a small difference between two sites may be chance."], "molecules": {"MoH2Cp2": {"spin": "singlet", "reacting_bonds": ["Mo–C 2.22 Å, order 0.54; summed over that group's 5 donor atoms, 2.41"], "charges_e": ["Mo +0.35"], "dipole_D": 1.38, "symmetry_number": 2}, "Si(NH2)(OSiH3)3": {"spin": "singlet", "reacting_bonds": ["Si–N 1.70 Å, order 1.31"], "charges_e": ["Si +0.58"], "dipole_D": 1.16, "symmetry_number": 1}, "MoH2(NH2)Cp": {"spin": "singlet", "other_spins_over_it_kJ_mol": {"triplet": {"ωB97M-V": 14.2, "PW6B95-D3(BJ)": 26.6, "PBE0-D3(BJ)": 18.0, "r²SCAN-D4": 17.0}}, "reacting_bonds": ["Mo–N 1.93 Å, order 1.05"], "charges_e": ["Mo +0.45"], "dipole_D": 1.9, "symmetry_number": 1}, "Si(OSiH3)3(cyclo[CHCHCHCHCH])": {"spin": "singlet", "reacting_bonds": ["Si–C 1.87 Å, order 0.98"], "charges_e": ["Si +0.56"], "dipole_D": 0.71, "symmetry_number": 1}}, "reaction_enthalpy_at_298_K_kJ_mol": {"ωB97M-V": 252.8, "PW6B95-D3(BJ)": 258.4, "PBE0-D3(BJ)": 252.0, "r²SCAN-D4": 241.8, "range": "16.6 kJ/mol, 7% of their mean size", "signs": "agree"}, "of_which_zero_point_kJ_mol": -9.1, "reaction_entropy_at_298_K_J_mol_K": 22.6, "ωB97M-V_reaction_free_energy_at_1_bar_kJ_mol": {"100 °C": 244.1, "200 °C": 241.4, "300 °C": 238.6, "400 °C": 235.6}, "paths": [{"whole_spin": "singlet", "tries": 384, "path": "The lowest found. A lower one may exist.", "stages": [{"imaginary_mode_cm-1": "74i", "enthalpy_over_the_free_reactants_at_298_K_kJ_mol": {"ωB97M-V": 226.6, "PW6B95-D3(BJ)": 216.2, "PBE0-D3(BJ)": 219.9, "r²SCAN-D4": 219.0, "range": "10.4 kJ/mol, 5% of their mean size", "signs": "agree"}, "of_which_zero_point_kJ_mol": 10.2, "entropy_at_298_K_J_mol_K": -245.4, "parting": ["Mo–C 2.65 Å, order 0.30; summed over that group's 5 donor atoms, 0.51", "Si–N 1.84 Å, order 0.95"], "forming": ["Mo–N 2.20 Å, order 0.55", "Si–C 2.03 Å, order 0.83"], "other_bonds_between_the_two": ["Mo–O 2.25 Å, order 0.32"], "charge_on_the_first_reactants_atoms_e": 0.17, "structure_Å": "Mo 0.00 0.00 0.00; C 0.75 0.30 -2.88; H -0.07 -0.31 -3.27; C 1.06 1.65 -3.32; H 0.45 2.23 -4.02; C 2.22 2.04 -2.72; H 2.72 3.01 -2.86; C 2.67 1.00 -1.78; H 3.73 0.71 -1.86; C 1.73 -0.12 -2.00; H 1.88 -1.14 -1.65; C -2.00 -0.46 1.03; H -2.16 -0.50 2.11; C -2.07 0.72 0.22; H -2.29 1.72 0.59; C -1.83 0.35 -1.14; H -1.89 1.00 -2.01; C -1.57 -1.07 -1.14; H -1.34 -1.70 -2.00; C -1.70 -1.55 0.20; H -1.58 -2.59 0.52; H 0.50 -1.58 0.24; H -0.08 0.26 1.64; N 0.76 2.06 -0.20; H 0.41 2.70 0.50; H 0.57 2.42 -1.12; Si 2.52 1.63 0.14; O 2.39 2.63 1.51; Si 3.58 3.26 2.45; H 4.47 2.22 3.03; H 2.91 3.97 3.57; H 4.42 4.25 1.71; O 2.12 0.09 0.75; Si 2.37 -0.50 2.28; H 3.84 -0.45 2.51; H 1.69 0.31 3.32; H 1.91 -1.91 2.33; O 4.21 1.80 0.21; Si 5.70 1.18 0.05; H 6.66 2.28 -0.17; H 6.09 0.42 1.26; H 5.76 0.25 -1.12"}], "lowest_complexes_found": [{"what": "the reactants' complex", "enthalpy_over_the_free_reactants_at_298_K_kJ_mol": {"ωB97M-V": -36.3, "PW6B95-D3(BJ)": -37.0, "PBE0-D3(BJ)": -38.1, "r²SCAN-D4": -33.1, "range": "5.0 kJ/mol, 14% of their mean size", "signs": "agree"}, "entropy_at_298_K_J_mol_K": -183.0, "parting": ["Mo–C 2.23 Å, order 0.55; summed over that group's 5 donor atoms, 2.44", "Si–N 1.68 Å, order 1.38"], "forming": ["Mo–N 3.91 Å, order 0.00", "Si–C 3.86 Å, order 0.00"], "charge_on_the_first_reactants_atoms_e": 0.05}]}], "rates": {"°C": [100, 200, 300, 400], "log10_rate_constant_cm3_per_molecule_and_s": {"ωB97M-V": [-50.9, -44.0, -39.4, -36.2], "PW6B95-D3(BJ)": [-49.5, -42.8, -38.5, -35.4], "PBE0-D3(BJ)": [-50.0, -43.3, -38.8, -35.7], "r²SCAN-D4": [-49.9, -43.2, -38.7, -35.6], "range": [1.4, 1.2, 0.9, 0.8]}, "ωB97M-V_log10_chance_per_collision": [-41.3, -34.4, -29.9, -26.7], "ωB97M-V_limited_at_300_°C_by": "a saddle", "ωB97M-V_tunnelling_factor_at_the_highest_saddle": [1.0, 1.0, 1.0, 1.0]}, "doubts": ["Some of these results are doubtful; see the notes after them."], "notes_on_the_results": {"doubts": ["The highest saddle is also held by another of the model's groups (Mo–O 2.25 Å, order 0.32). Unless that is a neighbouring group of the site itself, a surface may not offer it, so the saddle may lie too low.", "In DFT the singlet path stops at an intermediate, and the rest of the way wasn't followed, so a higher saddle may have been missed."]}, "run_times": ["search over shapes, conformers and spins, with the learned potential OrbMol-v2, 3 runs (16 to 23 atoms): 65 to 149 s each on 4 vCPUs (AMD EPYC, Intel Xeon).", "ωB97X-D3(BJ) relaxations and vibrations, and single points in four functionals, in PySCF, 2 runs (16 to 23 atoms): 1,531 to 2,501 s each on 8 vCPUs (AMD EPYC, Intel Xeon).", "ωB97X-D3(BJ) relaxations and vibrations, and single points in four functionals, in PySCF, 2 runs (19 to 26 atoms): 1,183 to 2,479 s each on 16 vCPUs (AMD EPYC).", "search over shapes, conformers and spins, with the learned potential OrbMol-v2 (26 atoms): 172 s on 16 vCPUs (AMD EPYC).", "search for a reaction's path, with the learned potential OrbMol-v2, 2 runs (42 atoms): 4,376 to 8,619 s each on 16 vCPUs (AMD EPYC).", "ωB97X-D3(BJ) saddle search and vibrations, and single points in four functionals, in PySCF (42 atoms): 31,573 s on 32 vCPUs (AMD EPYC).", "ωB97X-D3(BJ) relaxation of a complex, its vibrations, and single points in four functionals, in PySCF (42 atoms): 20,006 s on 32 vCPUs (AMD EPYC)."]}